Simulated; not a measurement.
{"material": "Pmmn TaNi₃(010) on P4₂/mnm FeGa₃(001)", "family": "metals on semiconductors and insulators", "design": {"substrate": "FeGa3", "film": "TaNi3", "fit": 1}, "method": "One abrupt interface between two stoichiometric slabs in vacuum, at 0 K, with the film strained to the substrate. Indices are on the axes of each space group's standard setting. Each crystal was relaxed beforehand in r²SCAN+rVV10 in VASP. The learned potential PET-MAD ranked its faces and endings, and with D3 chose the arrangement, and but for magnetic metals and some other magnets set the film's thinning and inner displacements and each slab's far face, which DFT holds as they are. r²SCAN+rVV10 in our DFT code (PAW, 480 eV, dipole correction) relaxed up to 6 Å on each side of the interface, and the same atoms of each slab alone, for up to three pairs of endings. The values are those of the pair with the highest work of separation less the cost of its two cuts, which is the potential's less what the bare slabs gain in DFT. Band edges are those of the unstrained bulk crystals in HSE06, plus any spin–orbit shift from r²SCAN in VASP, lined up by the atoms' potentials in each slab's middle, and followed to the interface along any field there.", "check_against_measurements": {"summary": "The barriers were compared with published measurements on 249 pairs, whatever face was measured and with a pair's two barriers related by its measured gap, and were 0.45 eV off for electrons and 0.53 for holes (root mean square), with the largest misses on wide gaps. Their differences between two substrates under one metal beat predicting none, though for electrons only narrowly without the gaps of over 5 eV, but those between two metals on one substrate didn't: they were 0.44 eV off against 0.38, though 70% of those measured at 0.2 eV or more had the right sign. The works were compared with those of 62 pairs, mostly from liquid drops on ceramics or glass and then raised by 28% (the median by which the solid metals' calculated surface energies exceed their liquids' measured surface tensions), and were 0.76 J/m² too high on average, most of all on nitrides, SiC and diamond, and their differences were worse than predicting none (1.04 against 0.54 J/m²). The dipole is unchecked. Where two metals' barriers were calculated to differ by 0.65 eV or more, the measured difference was typically a third of that, so a ranking of metals is the calculation's, and may not hold in real contacts. The 25 electron barriers that were calculated at 0.6 eV or less, with 1.5 eV or more for holes, were 0.5 eV too low on average. About a fifth of the library was added after this comparison: most of its magnets, ordered alloys and semimetals, every crystal of over 24 atoms, and those with Pr, Nd or a noble gas. Eleven electron barriers with those metals, seven of them Cr's, were then 0.77 eV off, or 0.43 without Cr on BN, which was 2.2 eV too low. Three more were stopped unfinished.", "properties": {"electron barrier": {"bar": "missed, with an error in a change of substrate of 0.63 eV, against a bar of 0.40 and 1.31 for predicting no change", "least_change_taken_as_resolved": "0.65 eV"}, "hole barrier": {"bar": "missed, with an error in a change of substrate of 0.80 eV, against a bar of 0.40 and 1.71 for predicting no change", "least_change_taken_as_resolved": "0.8 eV"}}, "failed": {"a barrier's change between two metals on one substrate": "an error of 0.44 eV, against a bar of 0.40 and 0.38 for predicting no change", "work of separation": "an error in a change of 1.04 J/m², against a bar of 0.45 and 0.54 for predicting no change"}}, "known_limit": "Against measurements of liquid metals on crystals with a gap, this method's works of separation did worse than predicting no change. They are those of ideal, clean faces, and can be many times the measured ones, above all on diamond, SiC and nitrides.", "warnings": ["Nothing tests how far the two crystals would react in time, or whether this interface could be grown. Other faces, endings or oxygen contents can give very different values."], "caution": "Some of these results are doubtful; see the notes after them.", "substrate": {"formula": "FeGa3", "space_group": "P4_2/mnm", "lattice_lengths_A": [6.168, 6.168, 6.461], "face": "(001)", "cells_in_the_ending": 1, "outer_planes_before_relaxing": "Ga₂, Fe₂Ga₂ at 1.7 Å (the cut goes through a plane of Ga₄, and leaves it partly filled, with Ga₂)", "on_the_relaxed_bare_face": "each element's outermost atom lies at a depth of 0.0 Å for Ga and 1.3 Å for Fe", "hse06_gap_eV": 0.92, "r2scan_rvv10_gap_without_spin_orbit_coupling_eV": 0.58, "spin_orbit_coupling_included": true, "bare_ionisation_energy_eV": 4.81, "bare_electron_affinity_eV": 3.89}, "film": {"formula": "TaNi3", "space_group": "Pmmn", "lattice_lengths_A": [4.198, 5.043, 4.493], "face": "(010)", "cells_in_the_ending": 1, "outer_planes_before_relaxing": "Ni, TaNi at 1.3 Å, Ni₂ at 2.5 Å (the cut goes through a plane of Ni₂, and leaves it partly filled, with Ni)", "on_the_relaxed_bare_face": "each element's outermost atom lies at a depth of 0.0 Å for Ni and 1.1 Å for Ta", "note": "The lattice lengths are the unstrained crystal's, and the bare levels the strained film's.", "bare_work_function_eV": 4.33}, "fit": "2 cells of TaNi₃(010) on 1 of FeGa₃(001), with [101] along [100], in 38.0 Å² and 96 atoms; the film is strained by +3.9% and −2.9% in the plane and +0.2% along its normal", "values": {"electron_barrier_eV": 0.58, "hole_barrier_eV": 0.34, "work_of_separation_J_per_m2": 4.33, "shortest_distance_across_A": 2.29, "interface_dipole_eV": -0.14}, "standard_errors": {"work_of_separation_J_per_m2": 0.16, "electron_barrier_eV": 0.05, "hole_barrier_eV": 0.05, "interface_dipole_eV": 0.2, "shortest_distance_across_A": 0.02}, "definitions": {"electron_barrier_eV": "The substrate's conduction edge less the Fermi level.", "hole_barrier_eV": "The Fermi level less the substrate's valence edge.", "work_of_separation_J_per_m2": "The energy to part the interface into two relaxed slabs, with the film still strained.", "shortest_distance_across_A": "The shortest distance between an atom of the substrate and one of the film.", "interface_dipole_eV": "How far joining raises the film's levels against the substrate's, from where a common vacuum level puts them.", "standard_errors": "Rough allowances for tied endings, a field in a slab, charge in r²SCAN's bands or a semimetal's gap on the k-mesh. They aren't statistical, and leave out the method's own error."}, "search": ["the learned potential PET-MAD, with D3's dispersion, relaxed 126 placings of 6 pairs of endings, and has a work of separation of 4.28 J/m² for this one", "FeGa₃ ends, before relaxing and in one cell of its face, in Ga₂, Fe₂Ga₂ at 1.7 Å (the cut goes through a plane of Ga₄, and leaves it partly filled, with Ga₂)", "TaNi₃ ends, before relaxing and in one cell of its face, in Ni, TaNi at 1.3 Å, Ni₂ at 2.5 Å (the cut goes through a plane of Ni₂, and leaves it partly filled, with Ni)"], "other_endings": ["in the same DFT with FeGa₃ ending in another arrangement of the same planes and TaNi₃ ending in Ni₂, TaNi at 1.3 Å, Ni₂ at 2.5 Å, which ranks 0.03 J/m² behind: electron barrier 0.68 eV, hole barrier 0.24 eV, dipole +0.27 eV and work of separation 4.02 J/m², with a bare ionisation energy of 4.70 eV for FeGa₃, a bare work function of 4.73 eV for TaNi₃ and Ni–Ga nearest across (its joined cell's furthest atom, of Ga, moved 1.15 Å; less sure, for charge in r²SCAN's own bands and states deep in a bare slab's gap)", "in the same DFT with FeGa₃ ending in another arrangement of the same planes and TaNi₃ ending in TaNi, Ni₂ at 1.3 Å, TaNi at 2.5 Å, which ranks 0.16 J/m² behind: electron barrier 0.64 eV, hole barrier 0.28 eV, dipole −0.57 eV and work of separation 3.90 J/m², with a bare ionisation energy of 4.70 eV for FeGa₃, a bare work function of 3.86 eV for TaNi₃ and Ni–Ga nearest across (its joined cell's furthest atom, of Ga, moved 1.69 Å; less sure, for states deep in a bare slab's gap and a rearranged joined cell)", "another pair of endings ties with the first, in this ranking or in the potential's alone, so its values could have come first"], "bonding": "shortest distance across 2.29 Å (Ni–Ga, the film's atom first); contacts within 1.17 times their covalent radii and 0.7 Å of both atoms' shortest: Ni–Ga 34.2 per nm² at 2.29–2.65 Å, Ta–Ga 10.5 per nm² at 2.54–2.86 Å, Ni–Fe 10.5 per nm² at 2.76–2.97 Å, Ta–Fe 2.6 per nm² at 2.89 Å", "structure": {"cell_A": [[6.168, 0.0, 0.0], [0.0, 6.168, 0.0], [0.0, 0.0, 48.0]], "symbols": "Ga Ga Fe Fe Ga Ga Ga Ga Ga Ga Fe Fe Ga Ga Ga Ga Ga Ga Fe Fe Ga Ga Ga Ga Ga Ga Fe Fe Ga Ga Ga Ga Ga Ga Fe Fe Ga Ga Ga Ga Ga Ga Fe Fe Ga Ga Ga Ga Ga Ga Fe Fe Ga Ga Ga Ga Ni Ta Ni Ni Ni Ta Ni Ni Ni Ta Ni Ni Ni Ta Ni Ni Ni Ta Ni Ni Ni Ta Ni Ni Ni Ta Ni Ni Ni Ta Ni Ni Ni Ta Ni Ni Ni Ta Ni Ni", "substrate_atoms": 56, "positions_from_the_learned_potential_A": [[2.21, 2.2, 6.62], [3.96, 3.95, 6.62], [5.28, 5.28, 8.0], [0.88, 0.89, 8.01], [0.01, 3.09, 7.79], [3.07, 6.15, 7.8], [1.01, 5.15, 9.49], [5.15, 1.02, 9.48], [4.07, 4.06, 9.66], [2.11, 2.11, 9.66], [4.04, 2.13, 11.21], [2.12, 4.04, 11.22], [0.0, 3.08, 11.21], [3.09, 6.17, 11.21], [2.13, 2.13, 12.75], [4.04, 4.04, 12.75], [5.21, 0.96, 12.92], [0.96, 5.21, 12.92], [5.2, 5.2, 14.45], [0.97, 0.97, 14.45], [0.0, 3.08, 14.45], [3.08, 0.0, 14.45], [0.96, 5.21, 15.98], [5.21, 0.96, 15.98], [4.04, 4.04, 16.15], [2.13, 2.13, 16.15], [4.05, 2.12, 17.68], [2.12, 4.05, 17.68], [0.0, 3.08, 17.68], [3.08, 0.0, 17.68], [2.13, 2.13, 19.21], [4.04, 4.04, 19.21], [5.21, 0.96, 19.38], [0.96, 5.21, 19.38], [5.2, 5.2, 20.91], [0.97, 0.97, 20.91], [0.0, 3.08, 20.91], [3.08, 0.0, 20.91], [0.96, 5.21, 22.44], [5.21, 0.96, 22.44], [4.04, 4.04, 22.61], [2.13, 2.13, 22.61], [4.03, 2.14, 24.14], [2.14, 4.03, 24.14], [6.17, 3.11, 24.16], [3.11, 0.0, 24.17], [2.07, 2.07, 25.72], [4.06, 4.07, 25.69], [5.15, 1.16, 25.91], [1.14, 5.16, 25.9], [5.36, 5.37, 27.12], [0.87, 0.88, 27.47], [6.03, 3.16, 27.68], [3.14, 6.04, 27.68], [5.32, 5.34, 29.31], [2.38, 2.41, 28.49], [4.67, 1.63, 41.38], [3.75, 3.79, 40.32], [3.17, 0.13, 40.4], [2.18, 2.21, 39.12], [4.68, 1.63, 39.06], [3.14, 0.09, 37.87], [3.67, 3.7, 37.86], [4.71, 1.66, 36.57], [2.17, 2.2, 36.6], [3.73, 3.77, 35.33], [3.21, 0.17, 35.33], [2.17, 2.21, 34.08], [4.7, 1.66, 34.06], [3.14, 0.09, 32.77], [3.68, 3.71, 32.82], [4.72, 1.64, 31.48], [2.19, 2.22, 31.64], [3.64, 3.67, 30.34], [3.18, 0.13, 30.21], [4.8, 1.52, 28.91], [1.59, 4.71, 41.38], [0.67, 0.71, 40.32], [0.09, 3.21, 40.4], [5.26, 5.3, 39.12], [1.59, 4.71, 39.06], [0.06, 3.18, 37.87], [0.58, 0.62, 37.86], [1.62, 4.74, 36.57], [5.25, 5.29, 36.6], [0.64, 0.68, 35.33], [0.13, 3.25, 35.33], [5.26, 5.29, 34.07], [1.62, 4.74, 34.06], [0.06, 3.18, 32.77], [0.58, 0.62, 32.81], [1.61, 4.76, 31.47], [5.26, 5.29, 31.62], [0.79, 0.82, 30.34], [0.09, 3.22, 30.21], [1.49, 4.82, 28.91]], "relaxed_positions_A": [[2.21, 2.2, 6.62], [3.96, 3.95, 6.62], [5.28, 5.28, 8.0], [0.88, 0.89, 8.01], [0.01, 3.09, 7.79], [3.07, 6.15, 7.8], [1.01, 5.15, 9.49], [5.15, 1.02, 9.48], [4.07, 4.06, 9.66], [2.11, 2.11, 9.66], [4.04, 2.13, 11.21], [2.12, 4.04, 11.22], [0.0, 3.08, 11.21], [3.09, 6.17, 11.21], [2.13, 2.13, 12.75], [4.04, 4.04, 12.75], [5.21, 0.96, 12.92], [0.96, 5.21, 12.92], [5.2, 5.2, 14.45], [0.97, 0.97, 14.45], [0.0, 3.08, 14.45], [3.08, 0.0, 14.45], [0.96, 5.21, 15.98], [5.21, 0.96, 15.98], [4.04, 4.04, 16.15], [2.13, 2.13, 16.15], [4.05, 2.12, 17.68], [2.12, 4.05, 17.68], [0.0, 3.08, 17.68], [3.08, 0.0, 17.68], [2.13, 2.13, 19.21], [4.04, 4.04, 19.21], [5.21, 0.96, 19.38], [0.96, 5.21, 19.38], [5.2, 5.2, 20.91], [0.97, 0.97, 20.91], [0.0, 3.08, 20.91], [3.08, 0.0, 20.91], [0.96, 5.21, 22.44], [5.21, 0.96, 22.44], [4.04, 4.04, 22.61], [2.13, 2.13, 22.61], [4.04, 2.14, 24.13], [2.13, 4.04, 24.14], [6.17, 3.11, 24.15], [3.11, 0.0, 24.16], [2.09, 2.1, 25.69], [4.06, 4.07, 25.69], [5.13, 1.13, 25.9], [1.13, 5.13, 25.9], [5.37, 5.37, 27.15], [0.85, 0.86, 27.43], [6.03, 3.14, 27.7], [3.13, 6.03, 27.7], [5.31, 5.33, 29.34], [2.36, 2.37, 28.47], [4.67, 1.61, 41.38], [3.75, 3.78, 40.32], [3.17, 0.11, 40.4], [2.18, 2.2, 39.12], [4.67, 1.62, 39.07], [3.14, 0.08, 37.87], [3.66, 3.69, 37.87], [4.7, 1.65, 36.57], [2.17, 2.19, 36.6], [3.73, 3.75, 35.33], [3.21, 0.15, 35.33], [2.17, 2.2, 34.08], [4.7, 1.64, 34.06], [3.13, 0.07, 32.78], [3.68, 3.71, 32.82], [4.71, 1.63, 31.48], [2.2, 2.22, 31.65], [3.62, 3.65, 30.31], [3.18, 0.11, 30.23], [4.79, 1.51, 28.94], [1.59, 4.7, 41.38], [0.66, 0.69, 40.32], [0.09, 3.2, 40.4], [5.26, 5.29, 39.12], [1.59, 4.7, 39.07], [0.05, 3.16, 37.87], [0.58, 0.61, 37.87], [1.62, 4.73, 36.57], [5.25, 5.28, 36.6], [0.64, 0.67, 35.33], [0.13, 3.24, 35.33], [5.25, 5.28, 34.07], [1.61, 4.72, 34.06], [0.04, 3.16, 32.78], [0.58, 0.61, 32.81], [1.61, 4.73, 31.48], [5.27, 5.29, 31.63], [0.8, 0.82, 30.32], [0.09, 3.21, 30.23], [1.49, 4.8, 28.94]], "largest_force_eV_per_A": 0.046}, "notes_on_the_results": {"warnings": ["The slab of FeGa₃ carries a field, by which its levels are put 0.16 eV higher at the interface than in its middle. The values are less sure for that.", "Alone, the slab of FeGa₃ has states deep in its gap, as a face that isn't fully reconstructed does. Its bare levels, the dipole and the work may therefore be far from a real surface's, and so may the line-up where the crystals hardly bond.", "The joined cell has rearranged, moving an atom of Ga in FeGa₃ by 1.8 Å, and another search could end elsewhere."]}, "run_times": ["structure search with the learned potential PET-MAD and D3 (96 atoms): 277 s on 16 vCPUs (Intel Xeon).", "r²SCAN+rVV10 potentials and edges of a bulk crystal in our DFT code (16 atoms): 7 s on 16 vCPUs (AMD EPYC).", "HSE06 band edges of a bulk crystal in our DFT code (16 atoms): 9 s on 60 vCPUs (AMD EPYC).", "r²SCAN+rVV10 relaxation of a slab in our DFT code, 8 runs (40 to 96 atoms): 56 to 791 s each on 16 vCPUs (AMD EPYC, Intel Xeon).", "r²SCAN+rVV10 single point of a slab in our DFT code, 8 runs (40 to 96 atoms): 45 to 506 s each on 16 vCPUs (AMD EPYC, Intel Xeon)."]}